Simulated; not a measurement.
{"material": "Fd-3m LaMg₂(100) on P6₃/mmc BaAgP(10-10)", "family": "metals on semiconductors and insulators", "design": {"substrate": "BaAgP", "film": "LaMg2", "fit": 1}, "method": "One abrupt interface between two stoichiometric slabs in vacuum, at 0 K, with the film strained to the substrate. Indices are on the axes of each space group's standard setting. Each crystal was relaxed beforehand in r²SCAN+rVV10 in VASP. The learned potential PET-MAD ranked its faces and endings, and with D3 chose the arrangement, and but for magnetic metals and some other magnets set the film's thinning and inner displacements and each slab's far face, which DFT holds as they are. r²SCAN+rVV10 in our DFT code (PAW, 480 eV, dipole correction) relaxed up to 6 Å on each side of the interface, and the same atoms of each slab alone, for up to three pairs of endings. The values are those of the pair with the highest work of separation less the cost of its two cuts, which is the potential's less what the bare slabs gain in DFT. Band edges are those of the unstrained bulk crystals in HSE06, plus any spin–orbit shift from r²SCAN in VASP, lined up by the atoms' potentials in each slab's middle, and followed to the interface along any field there.", "check_against_measurements": {"summary": "The barriers were compared with published measurements on 249 pairs, whatever face was measured and with a pair's two barriers related by its measured gap, and were 0.45 eV off for electrons and 0.53 for holes (root mean square), with the largest misses on wide gaps. Their differences between two substrates under one metal beat predicting none, though for electrons only narrowly without the gaps of over 5 eV, but those between two metals on one substrate didn't: they were 0.44 eV off against 0.38, though 70% of those measured at 0.2 eV or more had the right sign. The works were compared with those of 62 pairs, mostly from liquid drops on ceramics or glass and then raised by 28% (the median by which the solid metals' calculated surface energies exceed their liquids' measured surface tensions), and were 0.76 J/m² too high on average, most of all on nitrides, SiC and diamond, and their differences were worse than predicting none (1.04 against 0.54 J/m²). The dipole is unchecked. Where two metals' barriers were calculated to differ by 0.65 eV or more, the measured difference was typically a third of that, so a ranking of metals is the calculation's, and may not hold in real contacts. The 25 electron barriers that were calculated at 0.6 eV or less, with 1.5 eV or more for holes, were 0.5 eV too low on average. About a fifth of the library was added after this comparison: most of its magnets, ordered alloys and semimetals, every crystal of over 24 atoms, and those with Pr, Nd or a noble gas. Eleven electron barriers with those metals, seven of them Cr's, were then 0.77 eV off, or 0.43 without Cr on BN, which was 2.2 eV too low. Three more were stopped unfinished.", "properties": {"electron barrier": {"bar": "missed, with an error in a change of substrate of 0.63 eV, against a bar of 0.40 and 1.31 for predicting no change", "least_change_taken_as_resolved": "0.65 eV"}, "hole barrier": {"bar": "missed, with an error in a change of substrate of 0.80 eV, against a bar of 0.40 and 1.71 for predicting no change", "least_change_taken_as_resolved": "0.8 eV"}}, "failed": {"a barrier's change between two metals on one substrate": "an error of 0.44 eV, against a bar of 0.40 and 0.38 for predicting no change", "work of separation": "an error in a change of 1.04 J/m², against a bar of 0.45 and 0.54 for predicting no change"}}, "known_limit": "Against measurements of liquid metals on crystals with a gap, this method's works of separation did worse than predicting no change. They are those of ideal, clean faces, and can be many times the measured ones, above all on diamond, SiC and nitrides.", "warnings": ["Nothing tests how far the two crystals would react in time, or whether this interface could be grown. Other faces, endings or oxygen contents can give very different values."], "caution": "Some of these results are doubtful; see the notes after them.", "substrate": {"formula": "BaAgP", "space_group": "P6_3/mmc", "lattice_lengths_A": [4.484, 4.484, 8.865], "face": "(10-10)", "cells_in_the_ending": 1, "outer_planes_before_relaxing": "Ag, P at 1.3 Å, Ba₂ at 2.6 Å", "on_the_relaxed_bare_face": "each element's outermost atom lies at a depth of 0.0 Å for Ag, 0.9 Å for P and 2.2 Å for Ba", "hse06_gap_eV": 0.73, "r2scan_rvv10_gap_without_spin_orbit_coupling_eV": 0.39, "spin_orbit_coupling_included": true, "bare_ionisation_energy_eV": 3.65, "bare_electron_affinity_eV": 2.92}, "film": {"formula": "LaMg2", "space_group": "Fd-3m", "lattice_lengths_A": [8.759, 8.759, 8.759], "face": "(100)", "cells_in_the_ending": 1, "outer_planes_before_relaxing": "Mg, La at 1.1 Å, Mg₂ at 2.2 Å (the cut goes through a plane of Mg₂, and leaves it partly filled, with Mg)", "on_the_relaxed_bare_face": "each element's outermost atom lies at a depth of 0.0 Å for Mg and 1.0 Å for La", "note": "The lattice lengths are the unstrained crystal's, and the bare levels the strained film's.", "bare_work_function_eV": 3.22}, "fit": "2 cells of LaMg₂(100) on 2 of BaAgP(10-10), with [010] along [0001], in 79.5 Å² and 108 atoms; the film is strained by +2.4% and +1.2% in the plane and −0.8% along its normal", "values": {"electron_barrier_eV": 0.45, "hole_barrier_eV": 0.28, "work_of_separation_J_per_m2": 1.52, "shortest_distance_across_A": 2.53, "interface_dipole_eV": -0.15}, "standard_errors": {"electron_barrier_eV": 0.2, "hole_barrier_eV": 0.2, "interface_dipole_eV": 0.2}, "definitions": {"electron_barrier_eV": "The substrate's conduction edge less the Fermi level.", "hole_barrier_eV": "The Fermi level less the substrate's valence edge.", "work_of_separation_J_per_m2": "The energy to part the interface into two relaxed slabs, with the film still strained.", "shortest_distance_across_A": "The shortest distance between an atom of the substrate and one of the film.", "interface_dipole_eV": "How far joining raises the film's levels against the substrate's, from where a common vacuum level puts them.", "standard_errors": "Rough allowances for tied endings, a field in a slab, charge in r²SCAN's bands or a semimetal's gap on the k-mesh. They aren't statistical, and leave out the method's own error."}, "search": ["the learned potential PET-MAD, with D3's dispersion, relaxed 30 placings of 3 pairs of endings, and has a work of separation of 1.54 J/m² for this one", "BaAgP ends, before relaxing and in one cell of its face, in Ag, P at 1.3 Å, Ba₂ at 2.6 Å", "LaMg₂ ends, before relaxing and in one cell of its face, in Mg, La at 1.1 Å, Mg₂ at 2.2 Å (the cut goes through a plane of Mg₂, and leaves it partly filled, with Mg)"], "other_endings": ["in the same DFT with LaMg₂ ending in La, Mg₂ at 1.1 Å, La at 2.2 Å, which ranks 0.15 J/m² behind: electron barrier 0.59 eV, hole barrier 0.14 eV, dipole −0.53 eV and work of separation 1.30 J/m², with a bare work function of 2.98 eV for LaMg₂ and Mg–Ag nearest across (its joined cell's furthest atom, of Ag, moved 1.44 Å; less sure, for charge in r²SCAN's own bands, a rearranged joined cell and the start of a reaction or of mixing)", "in the same DFT with LaMg₂ ending in Mg₂, La at 1.1 Å, Mg₂ at 2.2 Å, which ranks 0.17 J/m² behind: electron barrier 0.58 eV, hole barrier 0.16 eV, dipole +0.00 eV and work of separation 1.29 J/m², with a bare work function of 3.50 eV for LaMg₂ and Mg–P nearest across (its joined cell's furthest atom, of Ag, moved 2.31 Å; less sure, for charge in r²SCAN's own bands, a rearranged joined cell and the start of a reaction or of mixing)"], "bonding": "shortest distance across 2.53 Å (Mg–P, the film's atom first); contacts within 1.17 times their covalent radii and 0.7 Å of both atoms' shortest: Mg–P 1.3 per nm² at 2.53 Å, Mg–Ag 8.8 per nm² at 2.74–3.33 Å, La–P 2.5 per nm² at 2.89–3.05 Å, La–Ag 5.0 per nm² at 3.26–3.46 Å, Mg–Ba 1.3 per nm² at 3.64 Å", "structure": {"cell_A": [[0.0, 8.865, 0.0], [-8.967, 0.0, 0.0], [0.0, 0.0, 50.4]], "symbols": "Ag P Ba Ba Ag P Ag P Ba Ba Ag P Ag P Ba Ba Ag P Ag P Ba Ba Ag P Ag P Ba Ba Ag P Ag P Ba Ba P Ag Ag P Ba Ba Ag P Ag P Ba Ba Ag P Ag P Ba Ba Ag P Ag P Ba Ba Ag P Ag P Ba Ba Ag P Ag P Ba Ba P Ag Mg La Mg Mg La Mg Mg La Mg Mg La Mg Mg La Mg Mg La Mg Mg La Mg Mg La Mg Mg La Mg Mg La Mg Mg La Mg Mg La Mg", "substrate_atoms": 72, "positions_from_the_learned_potential_A": [[-2.24, 6.65, 6.73], [-4.48, 6.65, 7.69], [-2.24, 0.03, 9.01], [-2.24, 4.4, 9.01], [-0.0, 6.65, 10.27], [-8.97, 2.22, 10.23], [-2.24, 2.22, 11.58], [-2.24, 6.65, 11.54], [-4.48, 0.0, 12.86], [-4.48, 4.43, 12.86], [-2.24, 6.65, 14.16], [-2.24, 2.22, 14.16], [-4.48, 2.22, 15.45], [-4.48, 6.65, 15.45], [-2.24, 0.0, 16.75], [-2.24, 4.43, 16.75], [-0.0, 6.65, 18.04], [-0.0, 2.22, 18.04], [-2.24, 2.22, 19.33], [-2.24, 6.65, 19.33], [-4.48, 0.0, 20.63], [-4.48, 4.43, 20.63], [-2.24, 6.65, 21.92], [-2.24, 2.22, 21.92], [-4.48, 2.22, 23.22], [-4.48, 6.65, 23.22], [-2.24, 0.0, 24.51], [-2.24, 4.43, 24.51], [-0.0, 6.65, 25.78], [-0.0, 2.24, 25.85], [-2.21, 2.18, 27.1], [-2.24, 6.64, 27.13], [-4.55, 8.8, 28.18], [-4.4, 4.44, 28.57], [-2.4, 1.78, 29.64], [-4.68, 1.6, 31.02], [-6.72, 6.65, 6.73], [-8.97, 6.65, 7.69], [-6.72, 0.03, 9.01], [-6.73, 4.4, 9.01], [-4.49, 6.65, 10.27], [-4.48, 2.22, 10.23], [-6.72, 2.22, 11.58], [-6.73, 6.65, 11.54], [-8.97, 0.0, 12.86], [-8.97, 4.43, 12.86], [-6.73, 6.65, 14.16], [-6.73, 2.22, 14.16], [-8.97, 2.22, 15.45], [-8.97, 6.65, 15.45], [-6.73, 0.0, 16.75], [-6.73, 4.43, 16.75], [-4.48, 6.65, 18.04], [-4.48, 2.22, 18.04], [-6.73, 2.22, 19.33], [-6.73, 6.65, 19.33], [-8.97, 0.0, 20.63], [-8.97, 4.43, 20.63], [-6.73, 6.65, 21.92], [-6.73, 2.22, 21.92], [-8.97, 2.22, 23.22], [-8.97, 6.65, 23.22], [-6.73, 0.0, 24.51], [-6.73, 4.43, 24.51], [-4.47, 6.57, 25.79], [-4.48, 2.26, 25.84], [-6.72, 2.31, 27.09], [-6.72, 6.6, 27.1], [-8.88, 8.83, 28.41], [-8.96, 4.63, 28.4], [-6.88, 2.48, 29.65], [-7.54, 0.66, 31.5], [-7.48, 4.79, 43.67], [-8.91, 1.75, 42.65], [-7.75, 7.26, 41.78], [-5.5, 0.63, 41.8], [-2.17, 8.41, 40.72], [-7.75, 0.64, 39.61], [-5.52, 7.3, 39.59], [-8.89, 6.2, 38.52], [-7.76, 2.86, 37.47], [-1.04, 0.65, 37.47], [-6.64, 8.39, 36.42], [-7.78, 5.1, 35.32], [-1.06, 7.28, 35.26], [-8.89, 1.73, 34.36], [-7.86, 7.33, 33.13], [-5.5, 0.59, 33.41], [-2.22, 8.61, 31.94], [-5.56, 7.28, 31.29], [-2.99, 0.35, 43.67], [-4.42, 6.18, 42.65], [-3.26, 2.83, 41.78], [-1.02, 5.07, 41.8], [-6.65, 3.97, 40.72], [-3.27, 5.07, 39.61], [-1.04, 2.87, 39.59], [-4.4, 1.76, 38.52], [-3.28, 7.3, 37.47], [-5.52, 5.08, 37.47], [-2.18, 4.0, 36.32], [-3.23, 0.66, 35.31], [-5.5, 2.88, 35.36], [-4.36, 6.17, 34.29], [-3.25, 2.91, 33.11], [-1.0, 5.03, 33.01], [-6.65, 3.91, 32.16], [-0.55, 2.56, 31.17]], "relaxed_positions_A": [[-2.24, 6.65, 6.73], [-4.48, 6.65, 7.69], [-2.24, 0.03, 9.01], [-2.24, 4.4, 9.01], [-0.0, 6.65, 10.27], [-8.97, 2.22, 10.23], [-2.24, 2.22, 11.58], [-2.24, 6.65, 11.54], [-4.48, 0.0, 12.86], [-4.48, 4.43, 12.86], [-2.24, 6.65, 14.16], [-2.24, 2.22, 14.16], [-4.48, 2.22, 15.45], [-4.48, 6.65, 15.45], [-2.24, 0.0, 16.75], [-2.24, 4.43, 16.75], [0.0, 6.65, 18.04], [0.0, 2.22, 18.04], [-2.24, 2.22, 19.33], [-2.24, 6.65, 19.33], [-4.48, 0.0, 20.63], [-4.48, 4.43, 20.63], [-2.24, 6.65, 21.92], [-2.24, 2.22, 21.92], [-4.48, 2.22, 23.22], [-4.48, 6.65, 23.22], [-2.24, 0.0, 24.51], [-2.24, 4.43, 24.51], [-0.01, 6.66, 25.78], [-0.0, 2.23, 25.85], [-2.22, 2.19, 27.12], [-2.24, 6.64, 27.11], [-4.56, 8.78, 28.17], [-4.36, 4.46, 28.6], [-2.4, 1.75, 29.66], [-4.69, 1.6, 30.95], [-6.72, 6.65, 6.73], [-8.97, 6.65, 7.69], [-6.72, 0.03, 9.01], [-6.73, 4.4, 9.01], [-4.49, 6.65, 10.27], [-4.48, 2.22, 10.23], [-6.72, 2.22, 11.58], [-6.73, 6.65, 11.54], [-8.97, 0.0, 12.86], [-8.97, 4.43, 12.86], [-6.73, 6.65, 14.16], [-6.73, 2.22, 14.16], [-8.97, 2.22, 15.45], [-8.97, 6.65, 15.45], [-6.73, 0.0, 16.75], [-6.73, 4.43, 16.75], [-4.48, 6.65, 18.04], [-4.48, 2.22, 18.04], [-6.73, 2.22, 19.33], [-6.73, 6.65, 19.33], [-8.97, 0.0, 20.63], [-8.97, 4.43, 20.63], [-6.73, 6.65, 21.92], [-6.73, 2.22, 21.92], [-8.97, 2.22, 23.22], [-8.97, 6.65, 23.22], [-6.73, 0.0, 24.51], [-6.73, 4.43, 24.51], [-4.47, 6.57, 25.79], [-4.48, 2.26, 25.84], [-6.72, 2.32, 27.1], [-6.73, 6.6, 27.07], [-8.88, 8.84, 28.4], [-8.95, 4.65, 28.4], [-6.85, 2.52, 29.64], [-7.5, 0.66, 31.47], [-7.47, 4.76, 43.76], [-8.9, 1.72, 42.74], [-7.74, 7.24, 41.87], [-5.49, 0.61, 41.89], [-2.16, 8.38, 40.81], [-7.74, 0.61, 39.7], [-5.51, 7.27, 39.68], [-8.88, 6.17, 38.61], [-7.75, 2.84, 37.56], [-1.03, 0.62, 37.56], [-6.66, 8.4, 36.47], [-7.79, 5.08, 35.34], [-1.05, 7.26, 35.3], [-8.87, 1.71, 34.44], [-7.9, 7.34, 33.11], [-5.48, 0.61, 33.39], [-2.23, 8.55, 31.89], [-5.56, 7.27, 31.32], [-2.98, 0.33, 43.76], [-4.41, 6.15, 42.74], [-3.26, 2.8, 41.87], [-1.01, 5.04, 41.89], [-6.64, 3.95, 40.81], [-3.26, 5.04, 39.7], [-1.03, 2.84, 39.68], [-4.4, 1.74, 38.61], [-3.27, 7.27, 37.56], [-5.51, 5.05, 37.56], [-2.18, 4.0, 36.43], [-3.22, 0.63, 35.36], [-5.51, 2.88, 35.4], [-4.35, 6.15, 34.38], [-3.25, 2.88, 33.11], [-1.02, 5.03, 33.03], [-6.63, 3.94, 32.15], [-0.57, 2.56, 31.2]], "largest_force_eV_per_A": 0.027}, "notes_on_the_results": {"warnings": ["The Fermi level has reached r²SCAN's own valence band, whose carriers hold it back, so the barriers are less sure. The edges are read just behind the relaxed atoms.", "The joined cell has rearranged, moving an atom of Ag in BaAgP by 2.2 Å, and another search could end elsewhere.", "The crystals have begun to react or mix, and the values include that. These atoms have lost at least half of their shortest bonds to their own crystal, and are bonded to the other: 1 Ag of BaAgP (from P to Mg)."]}, "run_times": ["structure search with the learned potential PET-MAD and D3 (108 atoms): 251 s on 16 vCPUs (AMD EPYC).", "r²SCAN+rVV10 potentials and edges of a bulk crystal in our DFT code (6 atoms): 8 s on 16 vCPUs (AMD EPYC).", "HSE06 band edges of a bulk crystal in our DFT code (6 atoms): 8 s on 16 vCPUs (AMD EPYC).", "r²SCAN+rVV10 relaxation of a slab in our DFT code, 7 runs (36 to 108 atoms): 47 to 508 s each on 16 vCPUs (AMD EPYC, Intel Xeon).", "r²SCAN+rVV10 single point of a slab in our DFT code, 7 runs (36 to 108 atoms): 42 to 483 s each on 16 vCPUs (AMD EPYC, Intel Xeon)."]}